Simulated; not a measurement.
{"series": "Adsorption of AlMe3 on F-ended (0001) faces of semiconductors", "what_changes": "the compound", "about": "These values are gathered from the members' own records, and the series may have further members that aren't given here. A pair of members is compared in the methods that have both. The methods disagree on it if two put it in opposite orders, each by more than any stated margin, and it's otherwise too close to tell if one is within that margin. Signs are counted likewise. A percentage is null where the mean size is within the margin. Agreement between methods doesn't show that they're right.", "quantities": [{"quantity": "adsorption energy, in eV", "methods_and_checks": ["Plane-wave PAW DFT, with one adsorbate in a periodic slab's cell. A learned potential proposed the poses, r²SCAN+rVV10 relaxed the best, and the other functionals took its lowest structure, which they relaxed again on metals and left as it was elsewhere, so another form may be lower in them. Each value is for the lowest structure found in which the adsorbate stays whole, counted from the clean slab and the free adsorbate, and is negative for binding. A member that reacted in every start, or in effect in its lowest structure, is missing. Reactions weren't searched for and no barrier was calculated, so a member with no remark on a lower product may be only metastable too. Members can also differ in their cell, as each one's coverage shows, and unlike surfaces in their slab's thickness and in how fully they're ended."], "members": [{"member": "AlN(0001), with three F for every four top Al atoms", "note": "1.0 per nm²; Al bonded to the surface's F at 1.79 Å, with 6 Al–F bonds of the slab opened; counted from the monomer, though its vapour can be largely dimers; its class is unchecked against measurements", "r²SCAN+rVV10": -3.49, "rev-vdW-DF2": -2.86, "RPBE-D3": -2.95, "HSE06-D3": -3.61, "ωB97M-V": -3.21}, {"member": "GaN(0001), with three F for every four top Ga atoms", "note": "1.0 per nm²; Al bonded to the surface's F at 1.74 Å, with 7 Ga–F bonds of the slab opened; counted from the monomer, though its vapour can be largely dimers; the search also met a lower product of a reaction, at -4.74 eV in r²SCAN+rVV10; its class is unchecked against measurements", "r²SCAN+rVV10": -3.51, "rev-vdW-DF2": -2.96, "RPBE-D3": -2.94, "HSE06-D3": -3.67, "ωB97M-V": -3.4}, {"member": "fluorinated wurtzite ZnO(0001), with 5.6 bridging F per nm²", "note": "0.9 per nm²; Al bonded to the surface's F at 1.76 Å, with 2 Zn–F bonds of the slab opened; counted from the monomer, though its vapour can be largely dimers; the search also met a lower product of a reaction, at -3.16 eV in r²SCAN+rVV10; its class is unchecked against measurements", "r²SCAN+rVV10": -2.03, "rev-vdW-DF2": -1.6, "RPBE-D3": -1.8, "HSE06-D3": -1.95, "ωB97M-V": -1.89}], "agreement": {"margin": 0.05, "all methods": {"on_each_member's_sign": {"agree": 3, "disagree": 0}, "on_each_pair's_order": {"agree": 2, "disagree": 0, "too_close_to_tell": 1}}, "rev-vdW-DF2 against r²SCAN+rVV10": {"on_each_member's_sign": {"agree": 3, "disagree": 0}, "on_each_pair's_order": {"agree": 2, "disagree": 0, "too_close_to_tell": 1}, "mean_difference": 0.537, "mean_absolute_difference_as_percent_of_the_mean_size": 17.8, "mean_absolute_difference_in_changes_between_members_as_percent_of_their_mean_size": 13.5}, "RPBE-D3 against r²SCAN+rVV10": {"on_each_member's_sign": {"agree": 3, "disagree": 0}, "on_each_pair's_order": {"agree": 2, "disagree": 0, "too_close_to_tell": 1}, "mean_difference": 0.447, "mean_absolute_difference_as_percent_of_the_mean_size": 14.8, "mean_absolute_difference_in_changes_between_members_as_percent_of_their_mean_size": 23.0}, "HSE06-D3 against r²SCAN+rVV10": {"on_each_member's_sign": {"agree": 3, "disagree": 0}, "on_each_pair's_order": {"agree": 2, "disagree": 0, "too_close_to_tell": 1}, "mean_difference": -0.0667, "mean_absolute_difference_as_percent_of_the_mean_size": 4.0, "mean_absolute_difference_in_changes_between_members_as_percent_of_their_mean_size": 16.2}, "ωB97M-V against r²SCAN+rVV10": {"on_each_member's_sign": {"agree": 3, "disagree": 0}, "on_each_pair's_order": {"agree": 2, "disagree": 0, "too_close_to_tell": 1}, "mean_difference": 0.177, "mean_absolute_difference_as_percent_of_the_mean_size": 5.9, "mean_absolute_difference_in_changes_between_members_as_percent_of_their_mean_size": 11.5}}}]}